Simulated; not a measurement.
{"formula": "Fr2SnCl4", "space_group": "I4/mmm", "property": "Bader charges", "method": {"name": "r²SCAN+rVV10, with Bader's analysis of the density", "program": "our DFT code", "known_error": "In our tests on over 100 crystals, our DFT code's and VASP's mean charges of an element differed by 0.01 e in the median, and by about 0.3 e at most, in perchlorates, where our DFT code's match a calculation with all the electrons."}, "notes": ["Sites are numbered by element in the order of the structure's list, and are given only where an element's atoms differ by 0.05 e or more.", "A Bader charge is not an oxidation state: in a salt it's usually smaller, and in an alloy it also counts how the atoms share the space.", "Our own script averages the atoms' charges, and gives any maximum of the density on a bond between two like atoms of a non-metal or metalloid to those atoms.", "The values leave out spin–orbit coupling.", "The remaining notes are on the crystal's structure and ground state.", "Nearly all the compounds of Fr from which the hull is built are copies of like elements' compounds, so a missing competing phase is likelier than usual.", "The gap of a halide in r²SCAN+rVV10 is typically 25 to 35% too narrow, by our tests.", "With spin–orbit coupling a gap in r²SCAN+rVV10 is usually too narrow, so it needn't be nearer the real one than the gap without."], "structure": {"cell": {"a": 5.507, "c": 17.513}, "sites": [["Fr", "4e", 0, 0, 0.3587], ["Sn", "2a", 0, 0, 0], ["Cl", "4c", 0, 0.5, 0], ["Cl", "4e", 0, 0, 0.1607]], "relaxed_in": "r²SCAN+rVV10", "starting_structure": "a guess, made by putting other elements into another crystal's structure, with its cell estimated from like compounds, by learned potentials and a fit to DFT's volumes"}, "values": {"mean_charges_e": {"Fr": 0.89, "Sn": 1.32, "Cl": -0.77}, "charges_of_unlike_sites_e": {"Cl1": -0.75, "Cl2": -0.8}, "mean_basin_volumes_Å3": {"Fr": 44.8, "Sn": 20.7, "Cl": 35.4}}, "ground_state": {"method": "r²SCAN+rVV10", "program": "our DFT code", "energy_above_hull_meV_per_atom": 21, "magnetic_order": "none"}, "notes_on_the_results": {"notes": ["The basins leave out 5% of the cell, where the density is under 0.001 electrons per bohr³."]}, "run_times": {"this_property": ["Our DFT code, r²SCAN+rVV10 single point with Bader charges (7 atoms, 147 k-points): 31 s on 4 vCPUs (Intel Xeon)."]}}